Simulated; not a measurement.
{"formula": "Na(NH3)2NH2", "space_group": "C222_1", "property": "effective masses", "method": {"name": "r²SCAN+rVV10 without spin–orbit coupling or phonons, as the bare bands' conductivity masses, averaged over each edge's carriers at 300 K", "program": "The DFT code and BoltzTraP2 26.3.1", "known_error": "We have no test on bands as narrow as its holes', whose masses depend strongly on the functional, and whose real carriers often hop as small polarons, while in our tests the electrons' masses of 12 semiconductors were 8% off HSE06's."}, "notes": ["A carrier's mass is the harmonic mean over directions.", "The distance to the next band is the least at one k-point, among the states within 0.1 eV of the edge.", "Coordinates of k are in the reciprocal axes of the conventional cell.", "The remaining notes are on the crystal's structure and ground state.", "The gap in r²SCAN+rVV10 is typically 20 to 30% too narrow, by our tests."], "structure": {"cell": {"a": 6.42, "b": 10.001, "c": 5.831}, "sites": [["Na", "4b", 0, 0.0694, 0.25], ["N", "4a", 0.718, 0, 0], ["N", "8c", 0.2276, 0.1716, 0.9559], ["H", "8c", 0.1229, 0.3506, 0.5012], ["H", "8c", 0.1177, 0.4924, 0.8646], ["H", "8c", 0.2213, 0.1475, 0.7856], ["H", "8c", 0.2176, 0.2741, 0.9652]], "relaxed_in": "r²SCAN+rVV10", "starting_structure": "a guess, made by putting other elements into another crystal's structure, and relaxing or resizing it with learned potentials"}, "values": {"electron_mass_mₑ": 0.47, "electron_masses_by_direction_mₑ": {"along b": 0.4, "along a": 0.48, "along c": 0.53}, "electron_density_of_states_mass_mₑ": 0.46, "effective_density_of_conduction_states_at_300_K_per_cm3": 7.9e+18, "conduction_bottom_at": "Γ", "distance_to_the_next_conduction_band_eV": 3.03, "hole_mass_mₑ": 5.1, "hole_masses_by_direction_mₑ": {"along b": 2.2, "along c": 13, "along a": 14}, "hole_density_of_states_mass_mₑ": 12, "effective_density_of_valence_states_at_300_K_per_cm3": 1.1e+21, "valence_top_at": "near k = (0.55, 0, 0)", "distance_to_the_next_valence_band_eV": 0.0}, "ground_state": {"method": "r²SCAN+rVV10", "program": "dft", "energy_above_hull_meV_per_atom": 1, "magnetic_order": "none"}, "run_times": {"this_property": ["r²SCAN+rVV10 single point with band energies, 6 runs (24 atoms, 48 k-points): from 4 s (bands at 58 k-points) to 22 s (bands at 320 k-points) on 16 vCPUs (Intel Xeon), summing to 71 s.", "r²SCAN+rVV10 single point with band energies (24 atoms, 48 k-points, bands at 1 k-point): 9 s on 4 vCPUs (Intel Xeon).", "BoltzTraP2, band interpolation and Boltzmann transport (24 atoms, 3 bands, 514 irreducible k-points): 24 s on 4 vCPUs (AMD EPYC).", "Together these used 21 vCPU-minutes."]}}